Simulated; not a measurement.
{"property": "binding of a point defect to a dislocation", "host": "Ta", "host_structure": "bcc", "dislocation": "1/2⟨111⟩ screw dislocation", "burgers_vector": "1/2⟨111⟩, 2.84 Å long", "line": "⟨111⟩", "defect": "Au in place of Ta", "series": ["Substitutes for Ta, and its vacancy, at the 1/2⟨111⟩ screw dislocation in Ta, by defect", "Au in place of Ta at the dislocations of Ta, by dislocation", "Substitutional Au at the 1/2⟨111⟩ screw dislocation in bcc elements, by host"], "definition": "The defect's energy in the perfect crystal less that at its best place found at the core, each over the same cell without it, so that a positive value means attraction. The defect is defined by the atoms added and removed, and may take any shape.", "cell": "A periodic cell of 405 atoms, 8.5 Å long along the line, has two straight dislocations of opposite sign. Each lies 20 Å from the nearest other, and the cell was strained to cancel its mean normal stresses across the line, which leaves shear stresses of up to 0.2 GPa. One dislocation takes the defect.", "method": "Plane-wave PAW DFT in our DFT code, at 0 K, with no vibrations or spin–orbit coupling. Every run has a cutoff of 330 eV (the middle of its fade, and below the program's default for many elements), with our DFT code's larger frozen core for Ta, and Gaussian smearing of 0.25 eV. PBEsol relaxed the structures, at its own lattice. The values in r²SCAN and RPBE are single points on those, scaled to each one's own volume. Each supercell's energy follows our DFT code's search for lower electronic states, magnetic ones included. The reference is a perfect supercell of 216 atoms with the same length along the line. Forces are under 0.02 eV/Å, with the atoms over 11 Å across the line from the defect held, on a 1×1×2 k-mesh that is shifted by a quarter step. Half-shifted meshes of 2×2×7 and 3×3×7 in the two cells, run from the same moments with no new search, change PBEsol's binding by -0.02 eV, which is added to each method's value. They also decide between places within 0.08 eV.", "search": "At the core the learned potential PET-MAD made 29 relaxations, from unlike sites and from random leaps. DFT relaxed 4 structures: the lowest of those and some sites picked for their strain or bonding. The perfect crystal was searched likewise, with 1 in DFT.", "known_errors": "This kind of calculation narrowly missed its check against measurements. r²SCAN gave 9 of 13 bindings within a factor of 1.5 (median error 18%), while H in Al, N in Fe, O in Ta and Ag in Al were 36 to 70% too weak. Differences between like cases had 13 of 16 signs right, but a median error of 53%, where 50% was allowed. That covers only the hosts Al, Fe, Ni, Cu, Ag, Ta and W. In a test with embedded-atom potentials, this cell bound a vacancy 1% more strongly in W and 7% more strongly in Fe than a cell over twice as wide. In 5 DFT repeats, a line at least half as long again changed the binding by 0.015 eV (3%) on average. In 11 random cases, a search twice as wide and from another seed changed none by over 0.03 eV (3%). On nine bindings in Al, Cu, Mo and W, eight of them in smaller cells, r²SCAN in VASP differed by 0.012 eV (2%) on average, and by at most 0.035 eV (9%). On 27 in Al, Nb and Ta it differed by 0.029 eV (4%) on average, and most for Fe, whose moments differed too: by 0.12 eV (14%) in Ta, and by 0.23 eV in Nb, where our DFT code found no binding. In 58 tests of r²SCAN, PBEsol and RPBE on small cells, these settings gave forces within 0.5% of those at 600 eV with the default cores.", "doubts": ["Some of these results are doubtful; see the notes after them."], "binding_energy_eV": {"PBEsol": -0.1, "r²SCAN": -0.09, "RPBE": -0.05}, "agreement": "All find repulsion. They span 0.05 eV, or 62% of their mean size.", "by_place": {"about": "PBEsol's binding at each unlike place that it relaxed, on the relaxations' mesh, plus the finer meshes' change of the best place's binding. So the other rows can be 0.1 eV off.", "columns": ["x from the core's middle (Å)", "y", "the clean site's volume (% over the crystal's)", "nearest atoms", "binding (eV)"], "rows": [[2.6, 1.5, 0.6, "12 Ta at 2.76–3.26 Å", -0.1], [-9.6, -10.2, 0.1, "14 Ta at 2.86–3.31 Å", -0.05, "between the dislocations"], [-0.2, 1.5, 2.5, "12 Ta at 2.80–3.36 Å", -0.14], [-1.6, -5.6, -0.3, "14 Ta at 2.84–3.46 Å", -0.15]]}, "structures_in_PBEsol": {"about": "Of the main states. Atoms are given in Å from the guest, with z along the line, and at the core y normal to {110}. The crystal's nearest neighbours are 2.84 Å apart. A Löwdin charge depends on its basis, and suits only a comparison of the two places.", "clean_core": {"atoms_unlike_the_crystal's_by_common_neighbour_analysis_in_2.84_ang_of_line": {"other": 3}}, "at_the_core": {"ang_from_the_core's_middle": 3.0, "clean_site's_Voronoi_volume_percent_over_the_crystal's": 0.6, "nearest_atoms": "12 Ta at 2.76–3.26 Å", "ang_off_its_site": 0.12, "host_atoms_that_moved_over_0.3_bonds": 0, "Lowdin_charge_e": 0.7, "moment_added_to_the_cell_muB": 0.0, "atoms": ["Au 0.00 0.00 0.00", "Ta 2.62 -0.09 0.86", "Ta 1.24 2.31 -0.85", "Ta -0.16 -0.06 2.83", "Ta -0.13 -0.10 -2.83", "Ta -2.84 -0.07 -0.35", "Ta -1.48 -2.42 0.37", "Ta 1.15 -2.41 -1.31", "Ta -1.50 2.21 1.31", "Ta 1.17 -2.39 1.56", "Ta -1.48 2.22 -1.56", "Ta 2.55 -0.08 -2.01", "Ta 1.21 2.25 2.01", "Ta -1.55 -2.51 -2.51", "Ta -2.95 -0.08 2.52"]}, "in_the_perfect_crystal": {"nearest_atoms": "14 Ta at 2.86–3.29 Å", "ang_off_its_site": 0.0, "host_atoms_that_moved_over_0.3_bonds": 0, "Lowdin_charge_e": 0.71, "moment_added_to_the_cell_muB": 0.0, "atoms": ["Au 0.00 0.00 0.00", "Ta 0.00 0.00 2.86", "Ta 0.00 0.00 -2.87", "Ta -1.36 2.35 0.96", "Ta 1.36 -2.35 -0.96", "Ta 2.72 0.00 0.96", "Ta -2.72 0.00 -0.96", "Ta -1.36 -2.35 0.97", "Ta 1.36 2.35 -0.97", "Ta 1.34 2.32 1.89", "Ta -1.34 -2.32 -1.89", "Ta 1.34 -2.33 1.90", "Ta -1.34 2.33 -1.90", "Ta -2.69 0.00 1.90", "Ta 2.69 0.00 -1.90"]}}, "notes_on_the_results": {"doubts": ["The defect is hardly bound or is repelled, so the value is only that of the best place tried, 3 Å from the core's middle, and would tend to zero farther out."]}, "run_times": ["PBEsol relaxation of the host alone in the dipole's cell, with a search for lower electronic states, in our DFT code (405 atoms): 93 s on one H100.", "a search of a defect's sites and shapes, with the learned potential PET-MAD, 2 runs (216 to 405 atoms): 117 to 125 s each on 16 vCPUs (Intel Xeon).", "PBEsol relaxation of the defect in the dipole's cell, with a search for lower electronic states, in our DFT code, 4 runs (405 atoms): 85 to 88 s each on one H100.", "PBEsol single point of the host alone in the dipole's cell, on a finer mesh, in our DFT code (405 atoms): 29 s on one H200.", "PBEsol single point of the defect in the dipole's cell, on a finer mesh, in our DFT code, 3 runs (405 atoms): 29 s each on one H100.", "r²SCAN single point of the defect in the dipole's cell, with a search for lower electronic states, in our DFT code (405 atoms): 129 s on one H100.", "r²SCAN single point of the host alone in the dipole's cell, with a search for lower electronic states, in our DFT code (405 atoms): 117 s on one H200.", "RPBE single point of the defect in the dipole's cell, with a search for lower electronic states, in our DFT code (405 atoms): 71 s on one H100.", "RPBE single point of the host alone in the dipole's cell, with a search for lower electronic states, in our DFT code (405 atoms): 63 s on one H200.", "PBEsol relaxation of the host alone in the perfect supercell, with a search for lower electronic states, in our DFT code (216 atoms): 680 s on 16 vCPUs (AMD EPYC).", "PBEsol relaxation of the defect in the perfect supercell, with a search for lower electronic states, in our DFT code (216 atoms): 29 s on one H100.", "PBEsol single point of the host alone in the perfect supercell, on a finer mesh, in our DFT code (216 atoms): 20 s on one H200.", "PBEsol single point of the defect in the perfect supercell, on a finer mesh, in our DFT code (216 atoms): 20 s on one H100.", "r²SCAN single point of the defect in the perfect supercell, with a search for lower electronic states, in our DFT code (216 atoms): 42 s on one H100.", "r²SCAN single point of the host alone in the perfect supercell, with a search for lower electronic states, in our DFT code (216 atoms): 1,587 s on 16 vCPUs (AMD EPYC).", "RPBE single point of the defect in the perfect supercell, with a search for lower electronic states, in our DFT code (216 atoms): 26 s on one H100.", "RPBE single point of the host alone in the perfect supercell, with a search for lower electronic states, in our DFT code (216 atoms): 688 s on 16 vCPUs (AMD EPYC)."]}